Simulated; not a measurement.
{"property": "wetting of a surface by a metal: the energies of its first pseudomorphic layers", "metal": "Co", "substrate": "graphene", "series": ["Whole layers on graphene, by the metal", "Whole layers of Co, by the substrate"], "slab": "It's one free-standing layer. Its cell has 2 atoms.", "method": "Plane-wave PAW DFT, with a dipole correction, a 19×19 k-mesh and 0.15 eV of Gaussian smearing, from which the energies are extrapolated to none. r²SCAN+rVV10 (cutoff 510 eV) chose the structures. PBEsol (420 eV) and rev-vdW-DF2 (420 eV) relaxed those again wherever they give a value, with no wider search. Each of these has its own lattice constant. In the DFT code each final energy had a search for lower electronic states with collinear spins, which doesn't try every magnetic order. There is no spin–orbit, zero-point or thermal term, and no vibrations were calculated. The free atom is in each method's lowest state, which needn't be the real atom's.", "search": "Each layer has one atom in the face's smallest cell. It was relaxed from several symmetric places on each of the lowest stacks so far. Each method then relaxed the best again from a shifted start with no symmetry, while the other places may be saddles. Structures in which the metal tears the sheet weren't searched for, and can lie lower. The face's smallest cell allows nothing with a longer period, such as a slightly denser or looser layer, a dislocation, a ripple, or an alloy or antiferromagnetic order within a layer, any of which could lie lower. The clean face is unreconstructed too, which favours wetting where the real one reconstructs.", "definitions": "A layer's energy is the best stack's with it less the best without it, for each atom, over the unstrained bulk metal. If the first is negative, a whole layer is lower than large islands on this bare surface, so the metal wets it in equilibrium. If it's positive, this pseudomorphic layer alone doesn't wet.", "known_errors": "This method missed our own mark against measurements. In r²SCAN+rVV10 the first layer's sign gave the observed growth in 29 of 35 pairs, and wrongly said 'wets' in 1 and 'does not wet' in 5, while guessing that metals alone are wetted gets 29. Most of the latter misses are cobalt's. Real growth needn't be in equilibrium, and no nitride or carbide was among those pairs. On twelve of their own faces, metals' layers, which should be zero, were within 0.04 eV of it (about 1% of their cohesive energies). The smallest cell can hold a layer that isn't stable. ", "layers'_energies_over_the_bulk_metal_eV": {"layer 1": {"r²SCAN+rVV10": 1.57, "PBEsol": 1.74, "rev-vdW-DF2": 1.56}, "layer 2": {"r²SCAN+rVV10": -0.08, "PBEsol": -0.29, "rev-vdW-DF2": -0.14}, "layer 3": {"r²SCAN+rVV10": 0.07, "PBEsol": 0.05, "rev-vdW-DF2": 0.05}}, "agreement_on_the_sign": {"layer 1": "all 3 methods agree", "layer 2": "all 3 methods agree", "layer 3": "all 3 methods agree"}, "first_layer's_change_of_the_surface_energy_J_per_m2": {"r²SCAN+rVV10": 4.82, "PBEsol": 5.32, "rev-vdW-DF2": 4.75}, "first_layer's_binding_against_free_atoms_eV": {"r²SCAN+rVV10": 3.32, "PBEsol": 4.08, "rev-vdW-DF2": 3.61}, "free_atom's_unpaired_electrons": {"r²SCAN+rVV10": 3.0, "PBEsol": 3.0, "rev-vdW-DF2": 3.0}, "bulk_metal_cohesive_energy_eV": {"r²SCAN+rVV10": 4.89, "PBEsol": 5.82, "rev-vdW-DF2": 5.17}, "fcc_Co_over_the_hcp_that_is_the_reference_eV": {"r²SCAN+rVV10": -0.04, "PBEsol": 0.02, "rev-vdW-DF2": 0.02}, "in_r²SCAN+rVV10": {"surface_cell_ang": [[2.455, 0.0], [1.227, 2.126]], "bulk_metal": "hcp, with a = 2.464 Å and c = 4.007 Å", "principal_strains_of_the_layers_percent": {"against its own hcp (0001)": [-0.4, -0.4]}, "clean_slab": {"work_function_eV": 4.27}, "with 1 layer": {"neighbours_beneath_from_the_first_layer_up": ["1 C at 3.40 Å, 2 C at 3.64 Å and 1 C at 3.77 Å"], "top_layer's_other_places_over_this_one_eV": {"1 C at 2.15 Å, and straight above C at a depth of 2.15 Å": 0.15}, "bader_charges_from_the_first_layer_up_e": [0.01], "Hirshfeld_moments_from_the_first_layer_up_muB": [1.94], "top_layer's_d_band_centre_within_-10_to_8_eV_of_the_Fermi_level_eV": -1.55, "work_function_eV": 4.68, "atoms_ang": ["C 0.342 -0.198 1.323", "C 1.570 0.511 1.323", "Co 1.770 1.813 4.714"]}, "with 2 layers": {"neighbours_beneath_from_the_first_layer_up": ["1 C at 2.19 Å, and straight above C at a depth of 2.19 Å", "3 Co at 2.37 Å, and straight above C at a depth of 4.06 Å"], "bader_charges_from_the_first_layer_up_e": [0.13, 0.01], "Hirshfeld_moments_from_the_first_layer_up_muB": [1.71, 1.85], "top_layer's_d_band_centre_within_-10_to_8_eV_of_the_Fermi_level_eV": -1.96, "work_function_eV": 5.13, "atoms_ang": ["C 0.210 0.122 1.908", "C 1.438 0.831 1.884", "Co 1.438 0.830 4.075", "Co 3.892 2.248 5.972"]}, "with 3 layers": {"neighbours_beneath_from_the_first_layer_up": ["1 C at 2.16 Å, and straight above C at a depth of 2.16 Å", "3 Co at 2.42 Å, and straight above C at a depth of 4.10 Å", "3 Co at 2.41 Å, and straight above Co at a depth of 3.91 Å"], "bader_charges_from_the_first_layer_up_e": [0.11, 0.06, -0.03], "Hirshfeld_moments_from_the_first_layer_up_muB": [1.65, 1.75, 1.79], "top_layer's_d_band_centre_within_-10_to_8_eV_of_the_Fermi_level_eV": -1.63, "work_function_eV": 5.05, "atoms_ang": ["C 0.211 0.123 1.910", "C 1.438 0.832 1.883", "Co 1.438 0.830 4.040", "Co 3.892 2.247 6.005", "Co 5.119 2.955 7.954"]}}, "run_times": ["r²SCAN+rVV10 scan of a sheet's lattice constant in the DFT code (2 atoms): 6 s on 8 vCPUs (AMD EPYC).", "r²SCAN+rVV10 relaxation of a clean slab (2 atoms): 10 s on 16 vCPUs (AMD EPYC).", "r²SCAN+rVV10 relaxation of whole layers, with the search for lower states, in the DFT code, 21 runs (3 to 5 atoms): 80 to 154 s each on 8 vCPUs (AMD EPYC).", "r²SCAN+rVV10 relaxation of whole layers from a shifted start, with no symmetry, in the DFT code, 3 runs (3 to 5 atoms): 17 to 37 s each on 8 vCPUs (AMD EPYC).", "PBEsol scan of a sheet's lattice constant in the DFT code (2 atoms): 5 s on 8 vCPUs (AMD EPYC).", "PBEsol relaxation of a clean slab (2 atoms): 3 s on 16 vCPUs (AMD EPYC).", "PBEsol relaxation of whole layers, with the search for lower states, in the DFT code, 3 runs (3 to 5 atoms): 22 to 43 s each on 8 vCPUs (AMD EPYC).", "PBEsol relaxation of whole layers from a shifted start, with no symmetry, in the DFT code, 3 runs (3 to 5 atoms): 8 to 27 s each on 8 vCPUs (AMD EPYC).", "rev-vdW-DF2 scan of a sheet's lattice constant in the DFT code (2 atoms): 8 s on 8 vCPUs (AMD EPYC).", "rev-vdW-DF2 relaxation of a clean slab (2 atoms): 3 s on 16 vCPUs (AMD EPYC).", "rev-vdW-DF2 relaxation of whole layers, with the search for lower states, in the DFT code, 3 runs (3 to 5 atoms): 23 to 50 s each on 8 vCPUs (AMD EPYC).", "rev-vdW-DF2 relaxation of whole layers from a shifted start, with no symmetry, in the DFT code, 3 runs (3 to 5 atoms): 8 to 30 s each on 8 vCPUs (AMD EPYC).", "r²SCAN+rVV10 single point of a clean slab, with the search for lower states, in the DFT code (2 atoms): 11 s on 16 vCPUs (AMD EPYC).", "r²SCAN+rVV10 states of a free atom in the DFT code (1 atoms): 152 s on 8 vCPUs (AMD EPYC).", "r²SCAN+rVV10 relaxation of a bulk metal in the DFT code, 2 runs (1 to 2 atoms): 13 to 14 s each on 8 vCPUs (AMD EPYC).", "PBEsol single point of a clean slab, with the search for lower states, in the DFT code (2 atoms): 7 s on 16 vCPUs (AMD EPYC).", "PBEsol states of a free atom in the DFT code (1 atoms): 26 s on 8 vCPUs (AMD EPYC).", "PBEsol relaxation of a bulk metal in the DFT code, 2 runs (1 to 2 atoms): 9 to 10 s each on 8 vCPUs (AMD EPYC).", "rev-vdW-DF2 single point of a clean slab, with the search for lower states, in the DFT code (2 atoms): 8 s on 16 vCPUs (AMD EPYC).", "rev-vdW-DF2 states of a free atom in the DFT code (1 atoms): 109 s on 8 vCPUs (AMD EPYC).", "rev-vdW-DF2 relaxation of a bulk metal in the DFT code, 2 runs (1 to 2 atoms): 8 to 12 s each on 8 vCPUs (AMD EPYC)."]}